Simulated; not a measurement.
{"formula": "RaAsF", "space_group": "Cmcm", "property": "Bader charges", "method": {"name": "r²SCAN+rVV10, with Bader's analysis of the density", "program": "our DFT code", "known_error": "In our tests on over 100 crystals, our DFT code's and VASP's mean charges of an element differed by 0.01 e in the median, and by about 0.3 e at most, in perchlorates, where our DFT code's match a calculation with all the electrons."}, "notes": ["A Bader charge is not an oxidation state: in a salt it's usually smaller, and in an alloy it also counts how the atoms share the space.", "Our own script averages the atoms' charges, and gives any maximum of the density on a bond between two like atoms of a non-metal or metalloid to those atoms.", "Electrons between the atoms, as in an electride, count as an atom's unless the density has a maximum there.", "The values leave out spin–orbit coupling.", "The remaining notes are on the crystal's structure and ground state.", "Nearly all the compounds of Ra from which the hull is built are copies of like elements' compounds, so a missing competing phase is likelier than usual."], "values": {"mean_charges_e": {"Ra": 1.57, "As": -0.7, "F": -0.88}, "mean_basin_volumes_Å3": {"Ra": 28.6, "As": 31.8, "F": 15.3}}, "structure": {"cell": {"a": 4.662, "b": 15.078, "c": 4.313}, "sites": [["Ra", "4c", 0, 0.1483, 0.25], ["As", "4c", 0, 0.4569, 0.25], ["F", "4c", 0, 0.7428, 0.25]], "relaxed_in": "r²SCAN+rVV10", "starting_structure": "a guess, made by putting other elements into another crystal's structure, with its cell estimated from like compounds, by learned potentials and a fit to DFT's volumes"}, "ground_state": {"method": "r²SCAN+rVV10", "program": "our DFT code", "energy_above_hull_meV_per_atom": 0, "magnetic_order": "none"}, "run_times": {"this_property": ["Our DFT code, r²SCAN+rVV10 single point with Bader charges (6 atoms, 576 k-points): 48 s on 4 vCPUs (Intel Xeon)."]}}